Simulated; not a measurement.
{"formula": "LaNi4Sn", "space_group": "Cmmm", "property": "orbital make-up of the electronic states", "method": {"name": "r²SCAN, with Löwdin's projections of the states", "program": "our DFT code", "known_error": "In our tests on 61 crystals, our DFT code and VASP agreed within 0.05 eV on a centre and 1 point on a share nine times in ten, but another choice of orbitals often changes a share by 10 to 60% of itself, and typically moves a centre by 0.1 eV, or by 0.3 for an early metal's d and 0.7 for a metal's p."}, "notes": ["Our DFT code projects the states on free atoms' orbitals, made orthogonal by Löwdin's method, and our own script averages over energy, so counts and shares are approximate.", "A shell's centre is the mean energy of the middle 80% of its filled states, over all its element's atoms, and its marks are the means around their 10% and 90% points. Its count includes its share of the bonds, so a formally empty shell has one too.", "Energies are from the Fermi level, and states are counted down to −12 eV, or −17 for La 5d, Sn 5s and Sn 5p. A shell may have gaps between its marks, so its centre is a mean and needn't be a level. Weight in a distant band can pull a mark far out, and the centre too.", "Densities of states are of both spins, and are converged to about 5%, except beside narrow peaks and in dips. Those at the Fermi level are averaged over about 0.1 eV, so beside a steep edge they take in its tail.", "The rest of the states lies in shells that aren't named, such as most elements' outer s, or in no orbital, as between the atoms. Most metals' empty p shells aren't projected on, so their neighbours' counts and shares take in part of that weight.", "The d shell of La is wide enough to take in part of the neighbours' states, so its weight in the filled states and at the Fermi level can be too high.", "The f shell of La is empty in the free atom, so its count is mixed in from other states, and its weight in the filled states and at the Fermi level depends much on the projection.", "These states are calculated without spin–orbit coupling, which would split Sn 5p."], "values": {"filled_shells": {"La 5d": {"electrons_per_atom": 2.5, "centre_eV": -2.76, "lower_mark_eV": -6.2, "upper_mark_eV": -0.6}, "La 4f": {"electrons_per_atom": 0.2, "centre_eV": -1.82, "lower_mark_eV": -3.7, "upper_mark_eV": -0.5}, "Ni 3d": {"electrons_per_atom": 8.9, "centre_eV": -1.81, "lower_mark_eV": -3.2, "upper_mark_eV": -0.7}, "Sn 5s": {"electrons_per_atom": 1.4, "centre_eV": -8.44, "lower_mark_eV": -9.5, "upper_mark_eV": -3.8}, "Sn 5p": {"electrons_per_atom": 3.0, "centre_eV": -3.7, "lower_mark_eV": -6.4, "upper_mark_eV": -1.1}}, "states_at_the_fermi_level_per_eV_per_atom": 0.83, "mean_states_per_eV_per_atom_in_ranges_from_the_fermi_level": {"−1.5 to 0 eV": 1.83, "−0.3 to 0 eV": 0.66, "0 to 0.3 eV": 0.71, "0 to 1.5 eV": 0.6}, "shares_at_the_fermi_level_percent": {"Ni 3d": 62, "La 5d": 13, "Sn 5p": 9, "Sn 5s": 2, "La 4f": 1, "the rest": 13}, "states_at_the_fermi_level_per_eV_per_atom_of_its_element": {"La 5d": 0.63, "La 4f": 0.064, "Ni 3d": 0.77, "Sn 5s": 0.098, "Sn 5p": 0.46}}, "structure": {"cell": {"a": 5.204, "b": 8.868, "c": 4.122}, "sites": [["La", "2a", 0, 0, 0], ["Ni", "4f", 0.25, 0.25, 0.5], ["Ni", "4i", 0, 0.3121, 0], ["Sn", "2c", 0.5, 0, 0.5]], "relaxed_in": "r²SCAN", "starting_structure": "a guess, made by putting other elements into another crystal's structure, and relaxing or resizing it with learned potentials"}, "ground_state": {"method": "r²SCAN", "program": "our DFT code", "energy_above_hull_meV_per_atom": 31, "magnetic_order": "none"}, "notes_on_the_results": {"notes": ["Within 1.5 eV of the Fermi level the density of states, per eV and atom and averaged over about 0.1 eV, is highest (3.89) at −1.10 eV. It stays above half of that from −1.38 to −0.78 eV. Within 1.5 eV of the Fermi level it is lowest (0.42) at +1.45 eV."]}, "run_times": {"this_property": ["Our DFT code, r²SCAN single point with density of states (6 atoms, 576 k-points, 3,600-point k-mesh for the density of states): 25 s on 16 vCPUs (AMD EPYC)."]}}